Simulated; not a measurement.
{"title": "Diffusion of Li through TaB₂, as an interstitial", "series": ["Guests in TaB₂, between the sites", "Li in conducting borides, oxides and phosphides, between the sites"], "method": "Plane-wave PAW DFT in our DFT code, in a neutral periodic cell of the ideal crystal, of fixed size, at 0 K, with no zero-point energy or spin–orbit coupling. The learned potential PET-OMat-S 1.0 proposed starting structures, and gives none of the values. r²SCAN relaxed them with quicker settings: a 2×2×2 k-mesh, a smearing of 0.2 eV, coarser grids, larger cores for a host's late metals, and plane waves that fade out around 390 eV. r²SCAN's energies are single points at those structures, on a 6×6×5 mesh (interpolated from a coarser one) with that cutoff at 390 eV and a search for lower electronic and magnetic states, and are extrapolated from a smearing of 0.1 eV to none. PBEsol, RPBE and optB86b-vdW gave single points on the coarse mesh, with spin only where r²SCAN has moments and with those structures stretched to each one's own lattice, and take r²SCAN's correction for the mesh. Tantalum has 13 valence electrons.", "search": "The potential found 16 forms and tried 93 paths between them. r²SCAN then made 23 relaxations, screened the saddles that could matter by single points, and made 10 climbing-image elastic bands, from bent starts. No saddle's vibrations were calculated. The search lets the guest push out a host atom that stays near, but adds no other defect to the ideal crystal. This is diffusion through the perfect lattice, while in a real film grain boundaries are often much faster.", "definitions": "The migration barrier is the highest saddle of the lowest path found on which the guest can travel without end, over the defect's lowest form. The highest saddle over the guest's own element is the solution energy plus the barrier. The guest comes from body-centred cubic Li. A relaxation volume is by how much the defect would swell the crystal at a fixed shape (which the bulk modulus also assumes), and directions are on the conventional cell's three axes.", "known_errors": "Interstitials' barriers in compounds haven't been checked against measurements. In tests, a final mesh 1.6 times as dense moved 9 barriers by 0.01 eV on average (0.4% of their size, and 0.03 eV at most), and 21 vacancies' formation energies by 0.03 eV on average (1.4% of their size, and 0.13 eV at most). Cells of twice the size moved 14 barriers by 0.09 eV on average (3.0% of their size, and 0.39 eV at most), and 12 vacancies' formation energies by 0.07 eV on average (2.3% of their size, and 0.29 eV at most). VASP in our DFT code's place moved 7 barriers by 0.01 eV on average (0.3% of their size, and 0.02 eV at most), and 4 vacancies' formation energies by 0.01 eV on average (0.3% of their size, and 0.02 eV at most). The search can miss a lower path or form. Of 53 routes that a test searched again, twice as hard and with other potentials, 4 ended with a saddle or a resting form over 0.1 eV lower, and 2 with one that much higher, by up to 23% of the barrier. ", "host": {"name": "TaB₂", "structure": "AlB₂ type", "space_group": "P6/mmm (191)", "r²SCAN lattice constants, Å": [3.09, 3.09, 3.304], "r²SCAN bulk modulus, GPa": 315, "supercell": "192 sites, at least 12.36 Å from their images", "formation energy, eV per atom": {"r²SCAN": -0.68, "PBEsol": -0.71, "RPBE": -0.63, "optB86b-vdW": -0.66}, "r²SCAN mean Bader charges, e": {"Ta": 1.53, "B": -0.76}}, "values": {"migration barrier, eV": {"r²SCAN": 1.27, "PBEsol": 1.03, "RPBE": 1.32, "optB86b-vdW": 1.16}, "solution energy, eV": {"r²SCAN": 5.88, "PBEsol": 6.09, "RPBE": 5.7, "optB86b-vdW": 5.79}, "highest saddle over the guest's own element, eV": {"r²SCAN": 7.16, "PBEsol": 7.12, "RPBE": 7.02, "optB86b-vdW": 6.95}, "directions": "That barrier is for travel within the (0 0 1) plane or any equivalent.", "migration barrier in all three dimensions, eV": {"r²SCAN": 2.0, "PBEsol": 1.83, "RPBE": 1.97, "optB86b-vdW": 1.88}, "with the guest never resting on a host atom's site": {"lowest such form over the lowest of all, eV": {"r²SCAN": 0.89, "PBEsol": 0.7, "RPBE": 0.91, "optB86b-vdW": 0.79}, "migration barrier from that form, eV": {"r²SCAN": 0.38, "PBEsol": 0.39, "RPBE": 0.4, "optB86b-vdW": 0.39}}, "agreement": "r²SCAN, PBEsol, RPBE and optB86b-vdW put the migration barrier from 1.03 to 1.32 eV, a spread of 23% of r²SCAN's value."}, "rates": {"about": "Each is log₁₀ of a rate in s⁻¹, as ν exp(−E/kT) with that functional's energy. ν is 12 THz, the frequency in a sine-shaped well of the limiting hop's r²SCAN height, length and mass. That leaves out the entropy and the number of equivalent hops, which can add two or more decades, and an error of 0.1 eV is 0.75 decades at 400 °C.", "one interstitial's passages over the highest saddle": {"100 °C": {"r²SCAN": -4.2, "PBEsol": -0.9, "RPBE": -4.7, "optB86b-vdW": -2.6}, "400 °C": {"r²SCAN": 3.5, "PBEsol": 5.3, "RPBE": 3.2, "optB86b-vdW": 4.4}, "800 °C": {"r²SCAN": 7.1, "PBEsol": 8.2, "RPBE": 6.9, "optB86b-vdW": 7.6}}}, "the lowest form, in r²SCAN": {"form": "The guest is on a site of B, 0.13 Å from its centre. Empty or shared site: B (1.7 Å from the guest). An atom of B (1.9 Å from the guest) lies off the sites, 1.55 Å from an atom of B. An atom of B (1.9 Å from the guest) lies off the sites, 1.55 Å from an atom of B.", "guest's nearest atoms' distances, Å": {"B": [1.93, 1.93, 1.93, 1.94]}, "guest's moment, μB": 0.0, "relaxation volume, Å³": 15.2, "atoms around the guest (x y z from it, Å)": "B 0.00 -1.77 -0.77; B 0.00 -1.77 0.77; B -1.62 1.06 0.00; B 1.62 1.06 0.00; Ta 0.00 1.94 -1.65; Ta 0.00 1.94 1.66; Ta 1.62 -0.74 -1.84; Ta 1.62 -0.74 1.84; Ta -1.61 -0.74 1.84; Ta -1.61 -0.74 -1.84; B -1.40 -2.48 0.00; B 1.40 -2.48 0.00; B -3.08 0.12 0.00; B 3.08 0.12 0.00; B -1.56 2.81 0.00; B 1.56 2.81 0.00; B 0.00 0.15 -3.32; B 0.00 0.15 3.33; B -3.03 -1.65 0.00; B 3.03 -1.65 0.00"}, "the highest saddle, in r²SCAN": {"on a hop in which": "the guest moves 0.93 Å", "guest's nearest atoms' distances, Å": {"B": [1.74, 1.99, 2.13, 2.13, 2.21], "Ta": [2.09, 2.14, 2.14]}, "guest's Bader charge, e": 0.74, "guest's Bader volume, Å³": 2.0, "guest's moment, μB": 0.0, "relaxation volume, Å³": 11.6, "atoms around the guest (x y z from it, Å)": "B 0.06 0.04 1.73; B 0.06 0.04 -1.99; Ta -1.76 -1.01 -0.50; B -1.43 0.90 1.30; B 0.06 -1.69 1.30; Ta 0.09 2.08 -0.49; Ta 1.85 -0.96 -0.49; B 1.55 0.90 1.29; B -1.49 0.93 -2.00; B 0.06 -1.76 -2.00; B 1.63 0.94 -2.02; B -3.00 0.03 1.32; B -1.48 -2.61 1.32; B -1.46 2.69 1.31; B 1.60 -2.61 1.31; B 1.59 2.69 1.32; B 3.12 0.03 1.32"}, "path": {"about": "Energies here are r²SCAN's with the quicker settings, over form A, which is the lowest with the final ones. These hops can be repeated without end, and each round advances the guest by 1.55 Å along [0 1 0] on average.", "forms": {"A": {"energy, eV": 0.0, "form": "The guest is on a site of B, 0.13 Å from its centre. Empty or shared site: B (1.7 Å from the guest). An atom of B (1.9 Å from the guest) lies off the sites, 1.55 Å from an atom of B. An atom of B (1.9 Å from the guest) lies off the sites, 1.55 Å from an atom of B."}, "B": {"energy, eV": 1.17, "form": "The guest lies off the sites, 1.54 Å from the nearest."}, "C": {"energy, eV": 1.28, "form": "The guest lies off the sites, 1.3 Å from the nearest."}}, "hops": [{"from": "B", "to": "C", "in which": "the guest moves 0.93 Å", "top, eV": 1.34}, {"from": "C", "to": "B", "in which": "the guest moves 0.93 Å", "top, eV": 1.34}]}, "notes_on_the_results": {"doubts": ["In r²SCAN this ideal crystal would gain by forming vacancies at any chemical potentials, so a real one probably differs from it, and nothing is given for an equilibrium."]}, "run_times": ["r²SCAN relaxation of the perfect supercell, in our DFT code (192 atoms): 106 s on 16 vCPUs (AMD EPYC).", "r²SCAN single points at the full cutoff, on the fine mesh with a search for lower electronic states, and on the coarse mesh, in our DFT code (192 atoms): 793 s on 16 vCPUs (AMD EPYC).", "single points in PBEsol, RPBE, optB86b-vdW, in our DFT code (192 atoms): 202 s on 8 vCPUs (AMD EPYC).", "relaxations of a reference crystal or molecule in each functional, in our DFT code, 8 runs (1 to 36 atoms): 5 to 49 s each on 8 vCPUs (AMD EPYC).", "a search for forms and paths with the learned potential PET-OMat-S 1.0, which only proposes structures (193 atoms): 2,703 s on 8 vCPUs (AMD EPYC).", "a stretch of the search for the lowest path, which is many r²SCAN relaxations and elastic bands, in our DFT code (193 atoms): 371 s on one H100.", "r²SCAN single points at the full cutoff, on the fine mesh with a search for lower electronic states, and on the coarse mesh, in our DFT code, 5 runs (193 atoms): 33 to 58 s each on one H100.", "single points in PBEsol, RPBE, optB86b-vdW, in our DFT code (193 atoms): 29 s on one H100."]}